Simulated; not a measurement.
{"film": "amorphous In–Zn oxide (In:Zn = 1:5)", "defect": "one F in place of an O", "series": "F atoms in place of O in amorphous In–Zn oxide (In:Zn = 1:5), from site to site", "method": "Plane-wave PAW DFT in our DFT code, at the one k-point (¼, ¼, ¼) and at the film's own fixed lattice. r²SCAN found the structures, with the middle of a smooth cutoff at 330 eV in the searches and then at 540 eV. HSE06, DD-PBE0 and HISS are single points at those structures, at 510 eV. DD-PBE0 has 1/ε∞ = 0.253 of exact exchange, by the film's calculated ε∞, and HISS is a double range-separated hybrid. An even number of electrons was relaxed without spin, and then tested for a lower magnetic state in r²SCAN, but not in the hybrids. \"HSE06, relaxed\" is no single point, but has each structure converged again in HSE06. At each charge DFT relaxed starting structures about the site. Where a first round of those gave a form of the wanted sort, with an even number of electrons, a learned potential proposed more. The lowest form of that sort was taken, which needn't be the lowest in the cell. Where hops were searched, it then settled, step by step, into any lower minimum that it reaches with its charge kept, either over less than 0.2 eV or, if that minimum is no hop away, by a way no higher than its lowest hop. The film wasn't annealed about it. At +1 it's the ion F⁻ at the chosen O's site, or within 2.5 Å of it. At −1, r²SCAN searched for a form that traps two further electrons on metals, of which one lies within 4.2 Å of that site or of the ion. Where there is none, or the level (+1/−1) lies over the conduction edge, it's a shallow donor as far as this search shows, and any such trap is at most metastable. Its starts had the ion at or beside its site, so that form and level are for an ion that has had no time to diffuse away. Parting into a neutral vacancy and a distant ion is often lower, and is estimated apart, where both were calculated. That adds the vacancy's formation energy to that of the added ion that is its cell's lowest in r²SCAN, with no interaction or barrier. Charge 0 wasn't searched, since all three traps of one electron that we tested gave it to the band in a larger cell. A hop moves the defect by over 1.5 Å, or changes which anions are bonded to each other. It keeps its charge all the way, and in r²SCAN has a barrier back of at least 0.15 eV. Ways on which the charge leaves for a band weren't aimed at, and don't count. A move of under 2.5 Å counts only if the ion both loses a metal and gains one. Changing places with an O was hardly searched. A hop may only cross the void that it's in, and leaving that can take several times as much, so the lowest doesn't show how mobile it is. Its hops were aimed at places between the film's atoms. Most leave its own site vacant, though an O may move in. Those by way of a second vacancy, which may be far lower, weren't searched. A hop's barrier is r²SCAN's highest saddle over the start, with no zero-point energy or correction for images. Where it has several, those within 0.1 eV of that one were tested too, and some lower ones, as where its prefactor is large. Its rate adds the waiting time over any of them that lengthens the wait by a quarter or more in some method. An untested one may still be the slowest. A rate is along that one way, and counts no time in any minimum but the start. A hop's end may fall further. A single hop may be undone, so these aren't the activation energies of diffusion. Climbing-image nudged elastic bands (NEBs) ran towards the likeliest neighbouring minima. A saddle was sought at each hump, and any that converged was relaxed down both sides, until saddles, or NEBs with no hump, joined the two ends, or a few rounds had run. The lowest hops found are given, with each sort of end in turn. Rates are from harmonic transition-state theory with quantum modes and no thermal expansion, times Skodje and Truhlar's tunnelling factor for a parabolic barrier. A prefactor is one saddle's rate divided by exp(−barrier/kT), so it includes the zero-point energy, which the barrier leaves out. Every method's rate has r²SCAN's prefactor, in which any other mode within 15 cm⁻¹ of zero counts as 15. The modes are the whole cell's, at the lower cutoff. Structures and charges are r²SCAN's. A way that was still unjoined after a few rounds of NEBs was dropped, unless those put it under every joined hop, in which case more were run. In, Ga and Zn count as bonded to O, F or N within 2.65, 2.35 and 2.5 Å, and to Cl within 0.35 more. Two anions are bonded within 2.1 Å, or 2.3 with Cl. A metal's count of O leaves out an added O₂. Its bond to O is broken or made if it passes that length by 0.15 Å on both sides.", "film's_making": "The film is modelled by 6 cubic, periodic and stoichiometric cells of 150 atoms, with no surface and no hydrogen of their own. A learned potential cooled each from a melt, at 30 K/ps from 1,900 to 700 K, at no pressure. Most compositions were cooled more slowly, but those like this one then tend to crystallise. 2 more of this film's cells were dropped for beginning to crystallise. r²SCAN relaxed the cells to zero pressure, though a cube keeps a shear stress of about 1 GPa, and aged them: it put a vacancy (neutral, and +2) or a proton at each O, or a hydride beside each metal atom, relaxed, undid that and relaxed again, and kept any form that was over 0.04 eV lower with no O–O or metal–metal bond. A wider search can still find lower ones. A sputtered or ALD film isn't made so, and its structure may differ.", "known_errors": "At 14 sites of seven such defects in two compositions, r²SCAN's search was repeated with about twice the starts and paths. Two, of F and Cl in an O's place, found lower starts and hadn't ended. Of the others' 14 lowest barriers, eight stayed within 0.05 eV, and six fell, by 3 to 23%, so a lower hop is often missed. Converged again in cells four times as large, in r²SCAN at the lower cutoff, 13 barriers moved by 0.06 eV (root mean square; 4% of their mean), and one of them by about 20%. Another, which moves 26 atoms, didn't converge there. At the same structures, 94 r²SCAN barriers, none of them O₂'s, differed in VASP by 0.05 eV (root mean square; 4% of their mean), and the oxide ion's by 9%. Against the RPA at the same structures, 131 barriers of F, Cl, N₂ and the oxide ion differed by 8% in r²SCAN, 4% in HSE06, 5% in DD-PBE0 and 14% in HISS (root mean squares, over their mean of 1.3 eV). These defects' prefactors weren't tested, and nor was the harmonic approximation.", "lab_check": "We know of no measured barrier or rate that is surely this defect's, so these values are unchecked.", "cell": {"atoms": "In12 Zn60 O78", "side_Å": 12.31, "film's_density_g/cm³": 5.92}, "site": "cell 1, site 131 (Zn4), an O that was chosen at random, apart from its cell's others, though its defect then led to a lower form of the cell", "charges": [{"charge": "+1", "start": {"it_is": "a fluoride ion", "its_anions": [{"atom": "F", "its_metals_(and_how_many_O_each_has)": "Zn at 2.04 Å (3 O), Zn at 2.11 Å (3 O), Zn at 2.34 Å (4 O)", "Bader_charge_e": -0.81}]}, "search": "18 relaxations at neighbouring places, 13 NEBs and 11 saddles, some of which may be the same", "hops": [{"hop": "F moves to another place", "its_move_Å": 4.42, "its_metals": {"kept": "none", "lost": "Zn3", "gained": "InZn2"}, "from_its_site_at_the_start_and_the_end_Å": [1.4, 5.2], "an_O_ends_within_1_Å_of_where_it_was": false, "saddles_on_the_way": 2, "film's_change": {"furthest_move": "F by 4.42 Å", "move_over_0.5_Å": "1 F and 2 Zn", "bonds_broken": "2 Zn–O", "bonds_made": "4 Zn–O"}, "saddle": {"its_unstable_mode_moves_most": "F", "its_anions": [{"atom": "F", "its_metals_(and_how_many_O_each_has)": "Zn at 2.01 Å (5 O), Zn at 2.26 Å (4 O)", "Bader_charge_e": -0.81}], "atoms_within_3.5_Å_of_the_moving_F_xyz": "F 0.00 0.00 0.00; Zn -0.60 -0.01 1.92; Zn -2.20 0.03 -0.49; Zn -0.43 2.43 -0.43; Zn 1.14 -2.20 0.63; O 1.17 -0.92 2.14; Zn 1.86 0.22 -1.83; O 0.57 1.73 -1.90; O -1.87 1.74 0.67; O -2.14 -1.42 0.79; O 2.46 -1.14 -0.51; O -1.90 -0.21 -2.33; Zn 2.91 -0.40 1.23; O 0.07 1.88 2.69", "imaginary_wavenumber_cm⁻¹": 67}, "end": {"it_is": "a fluoride ion", "its_anions": [{"atom": "F", "its_metals_(and_how_many_O_each_has)": "Zn at 2.08 Å (4 O), Zn at 2.18 Å (4 O), In at 2.32 Å (5 O)", "Bader_charge_e": -0.8}]}, "end_over_the_start_eV": {"r²SCAN": 0.81, "HSE06": 0.91, "DD-PBE0": 0.91, "HISS": 1.01, "HSE06, relaxed": 0.91}, "barrier_eV": {"r²SCAN": 1.07, "HSE06": 1.14, "DD-PBE0": 1.14, "HISS": 1.2, "HSE06, relaxed": 1.13}, "barrier's_range_across_methods": {"eV": 0.13, "percent_of_their_mean": 11}, "zero-point_change_eV": -0.02, "rates": {"100 °C": {"prefactor_THz": 20.0, "log10_of_the_rate_per_second": {"r²SCAN": -1.1, "HSE06": -2.1, "DD-PBE0": -2.1, "HISS": -2.9, "HSE06, relaxed": -2.0}, "range_in_decades": 1.7}, "250 °C": {"prefactor_THz": 20.0, "log10_of_the_rate_per_second": {"r²SCAN": 3.0, "HSE06": 2.3, "DD-PBE0": 2.3, "HISS": 1.8, "HSE06, relaxed": 2.4}, "range_in_decades": 1.2}, "400 °C": {"prefactor_THz": 20.0, "log10_of_the_rate_per_second": {"r²SCAN": 5.3, "HSE06": 4.8, "DD-PBE0": 4.8, "HISS": 4.3, "HSE06, relaxed": 4.8}, "range_in_decades": 1.0}}}], "barriers_of_the_other_hops_that_were_found,_in_r²SCAN_at_the_lower_cutoff_eV": [1.39, 2.04, 2.04, 2.22], "notes": ["r²SCAN's search also met a minimum 0.33 eV under the start, with the defect 3.7 Å away and 3 of the atoms moved by over 0.5 Å."]}], "note_on_the_runs": "A run of rough relaxations has up to four, with the time of all and the steps of the longest.", "run_times": ["rough r²SCAN relaxations of a search, in our DFT code, 10 runs (150 atoms): 302 to 852 s each on 4 vCPUs (AMD EPYC, AMD EPYC 9755, Intel Xeon).", "rough r²SCAN bands, with their saddles and descents, in our DFT code, 24 runs (150 atoms): 146 to 4,337 s each on 4 vCPUs (AMD EPYC, AMD EPYC 9755, Intel Xeon).", "r²SCAN saddle search and single point, in our DFT code (150 atoms): 327 s on 8 vCPUs (Intel Xeon).", "single points in HSE06, DD-PBE0, HISS, with the search for lower states, in our DFT code, 2 runs (150 atoms): 35 to 36 s each on one H100.", "HSE06 saddle search and single point, in our DFT code (150 atoms): 29 s on one H100.", "r²SCAN relaxation and single point, in our DFT code (150 atoms): 198 s on 8 vCPUs (Intel Xeon).", "HSE06 relaxation and single point, in our DFT code (150 atoms): 19 s on one H100.", "the whole cell's rough r²SCAN force constants, by finite differences, in our DFT code, 2 runs (150 atoms): 147 to 154 s each on one H100."]}